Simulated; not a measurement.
{"formula": "Sr4WN4Cl2", "space_group": "P2_1/m", "property": "Bader charges", "method": {"name": "r²SCAN, with Bader's analysis of the density", "program": "our DFT code", "known_error": "In our tests on over 100 crystals, our DFT code's and VASP's mean charges of an element differed by 0.01 e in the median, and by about 0.3 e at most, in perchlorates, where our DFT code's match a calculation with all the electrons."}, "notes": ["A Bader charge is not an oxidation state: in a salt it's usually smaller, and in an alloy it also counts how the atoms share the space.", "Our own script averages the atoms' charges, and gives any maximum of the density on a bond between two like atoms of a non-metal or metalloid to those atoms.", "The values leave out spin–orbit coupling.", "The remaining notes are on the crystal's structure and ground state.", "The gap in r²SCAN is typically 20 to 30% too narrow, by our tests."], "structure": {"cell": {"a": 7.997, "b": 5.956, "c": 10.282, "beta": 98.41}, "sites": [["Sr", "2e", 0.0026, 0.25, 0.3762], ["Sr", "2e", 0.2862, 0.25, 0.7016], ["Sr", "2e", 0.4497, 0.25, 0.3775], ["Sr", "2e", 0.8205, 0.25, 0.9188], ["W", "2e", 0.7709, 0.25, 0.6103], ["N", "2e", 0.6041, 0.25, 0.7189], ["N", "2e", 0.9759, 0.25, 0.7213], ["N", "4f", 0.2488, 0.0015, 0.4995], ["Cl", "2e", 0.1594, 0.25, 0.1007], ["Cl", "2e", 0.6835, 0.25, 0.1713]], "relaxed_in": "r²SCAN", "starting_structure": "a guess, made by putting other elements into another crystal's structure, and relaxing or resizing it with learned potentials"}, "values": {"mean_charges_e": {"Sr": 1.54, "W": 2.25, "N": -1.68, "Cl": -0.86}, "mean_basin_volumes_Å3": {"Sr": 18.9, "W": 12.1, "N": 19.3, "Cl": 35.7}}, "ground_state": {"method": "r²SCAN", "program": "our DFT code", "energy_above_hull_meV_per_atom": 0, "magnetic_order": "none"}, "notes_on_the_results": {"notes": ["The basins leave out 2% of the cell, where the density is under 0.001 electrons per bohr³."]}, "run_times": {"this_property": ["Our DFT code, r²SCAN single point with Bader charges (22 atoms, 80 k-points): 14 s on 16 vCPUs (Intel Xeon)."]}}